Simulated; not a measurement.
{"series": "Slip in fluorite-type NiSi2", "what_changes": "the fault or slip", "about": "These values are gathered from the members' own records, and the series may have further members that aren't given here. A pair of members is compared in the methods that have both. The methods disagree on it if two put it in opposite orders, each by more than any stated margin, and it's otherwise too close to tell if one is within that margin. Signs are counted likewise. A percentage is null where the mean size is within the margin. Agreement between methods doesn't show that they're right.", "quantities": [{"quantity": "the highest energy on the straight path, in mJ/m²", "methods_and_checks": ["r²SCAN relaxed a member in the DFT code, with plane waves and PAW, and any other functional is a single point on that structure, scaled to its own volume but for HSE06 and TASK. The energy of slip hasn't been checked against measurements."], "members": [{"member": "slip by 1/2[1 -1 0] on (1 1 0)", "r2SCAN": 1585.0, "PBEsol": 1600.0, "RPBE": 1330.0, "LDA": 1655.0}, {"member": "slip by 1/2[1 -1 0] on (1 1 1)", "note": "The free path has a cusp or a jump between two of its points, so its true top may lie between them.", "r2SCAN": 1023.0, "PBEsol": 1105.0, "RPBE": 933.0, "LDA": 1106.0}, {"member": "slip by 1/2[1 -1 0] on (1 1 1), between its closer planes", "r2SCAN": 2278.0, "PBEsol": 2332.0, "RPBE": 1924.0, "LDA": 2385.0}, {"member": "slip by 1/2[1 1 0] on (0 0 1)", "r2SCAN": 1911.0, "PBEsol": 1925.0, "RPBE": 1650.0, "LDA": 1952.0}, {"member": "slip by [1 0 0] on (0 0 1)", "r2SCAN": 1725.0, "PBEsol": 1591.0, "RPBE": 1443.0, "LDA": 1628.0}], "agreement": {"margin": 5.0, "all methods": {"on_each_member's_sign": {"agree": 5, "disagree": 0}, "on_each_pair's_order": {"agree": 9, "disagree": 1}}, "PBEsol against r2SCAN": {"on_each_member's_sign": {"agree": 5, "disagree": 0}, "on_each_pair's_order": {"agree": 9, "disagree": 1}, "mean_difference": 6.2, "mean_absolute_difference_as_percent_of_the_mean_size": 3.5, "mean_absolute_difference_in_changes_between_members_as_percent_of_their_mean_size": 16.6}, "RPBE against r2SCAN": {"on_each_member's_sign": {"agree": 5, "disagree": 0}, "on_each_pair's_order": {"agree": 10, "disagree": 0}, "mean_difference": -248.0, "mean_absolute_difference_as_percent_of_the_mean_size": 14.6, "mean_absolute_difference_in_changes_between_members_as_percent_of_their_mean_size": 19.6}, "LDA against r2SCAN": {"on_each_member's_sign": {"agree": 5, "disagree": 0}, "on_each_pair's_order": {"agree": 9, "disagree": 1}, "mean_difference": 40.8, "mean_absolute_difference_as_percent_of_the_mean_size": 4.7, "mean_absolute_difference_in_changes_between_members_as_percent_of_their_mean_size": 15.9}}}, {"quantity": "the highest energy on the path that relaxes sideways, in mJ/m²", "methods_and_checks": ["r²SCAN relaxed a member in the DFT code, with plane waves and PAW, and any other functional is a single point on that structure, scaled to its own volume but for HSE06 and TASK. The energy of slip hasn't been checked against measurements."], "members": [{"member": "slip by 1/2[1 -1 0] on (1 1 1)", "note": "The free path has a cusp or a jump between two of its points, so its true top may lie between them.", "r2SCAN": 714.0, "PBEsol": 793.0, "RPBE": 654.0, "LDA": 792.0}, {"member": "slip by [1 0 0] on (0 0 1)", "r2SCAN": 1595.0, "PBEsol": 1440.0, "RPBE": 1305.0, "LDA": 1487.0}], "agreement": {"margin": 5.0, "all methods": {"on_each_member's_sign": {"agree": 2, "disagree": 0}, "on_each_pair's_order": {"agree": 1, "disagree": 0}}, "PBEsol against r2SCAN": {"on_each_member's_sign": {"agree": 2, "disagree": 0}, "on_each_pair's_order": {"agree": 1, "disagree": 0}, "mean_difference": -38.0, "mean_absolute_difference_as_percent_of_the_mean_size": 10.1, "mean_absolute_difference_in_changes_between_members_as_percent_of_their_mean_size": 26.6}, "RPBE against r2SCAN": {"on_each_member's_sign": {"agree": 2, "disagree": 0}, "on_each_pair's_order": {"agree": 1, "disagree": 0}, "mean_difference": -175.0, "mean_absolute_difference_as_percent_of_the_mean_size": 15.2, "mean_absolute_difference_in_changes_between_members_as_percent_of_their_mean_size": 26.1}, "LDA against r2SCAN": {"on_each_member's_sign": {"agree": 2, "disagree": 0}, "on_each_pair's_order": {"agree": 1, "disagree": 0}, "mean_difference": -15.0, "mean_absolute_difference_as_percent_of_the_mean_size": 8.1, "mean_absolute_difference_in_changes_between_members_as_percent_of_their_mean_size": 21.1}}}]}